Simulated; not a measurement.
{"series": "Selective deposition: Mo(CO)₆ [hexacarbonylmolybdenum] on a layer of SiMe₂(nBu)(NMe₂) [butyl(dimethylamino)dimethylsilane] on each surface", "what_changes": "the surface", "about": "These values are gathered from the members' own records, and the series may have further members that aren't given here. A pair of members is compared in the methods that have both. The methods disagree on it if two put it in opposite orders, each by more than any stated margin, and it's otherwise too close to tell if one is within that margin. Signs are counted likewise. A percentage is null where the mean size is within the margin. Agreement between methods doesn't show that they're right.", "quantities": [{"quantity": "the whole precursor's adsorption energy on the full layer, in eV", "methods_and_checks": ["Plane-wave PAW DFT on slabs in the DFT code. Learned potentials proposed the structures, r²SCAN+rVV10 converged them, and any other method is a single point on those. Energies have no zero-point terms. Each member has the fastest of its searched reactions, by transition-state theory at 250 °C and 10 Pa, so the sort can change along the series. A product can fall back until its by-product leaves, or until a further step uses it up, which is assumed to take a second. An H atom that splits off an arriving molecule on a metal is assumed not to return. The layer is one packing in a small periodic cell, on an ideal slab, and a missing molecule repeats in every cell. A real layer has a range of gaps, and boundaries and dirt, and can spread aside to make room. A co-reactant can also change it, as by hydrolysing a silane's remaining ligands. So these numbers don't say whether a real film grows. No barrier in a layer has been checked against a measurement. Forty cases on layers were searched again, from another seed and with twice the effort. In r²SCAN+rVV10, 76 bound states moved by 0.06 eV on average (5% of the binding), and three were lower by 0.2 to 0.9 eV. 126 reactions' tops moved by 0.15 eV (13% of their mean distance from the gas's level): 12 were lower by 0.2 to 1.3 eV, and 14 higher by 0.2 to 1.0. So the fastest rate at 250 °C moved over a hundredfold on 17 of 75 faces. Both searches share their potentials and their rules for sites, and can miss the same path. These are calculated steps on ideal slabs, and no forecast of whether or where a film grows, even where the methods agree. A rule that we built on such steps called 22 of 50 published cases of selective deposition rightly (44%), where always saying “no selectivity” gets 25."], "members": [{"member": "amorphous SiO₂ with 4.1 OH per nm²", "r²SCAN+rVV10": -0.46, "rev-vdW-DF2": -0.39, "optB88-vdW": -0.61, "HSE06-D3(BJ)": -0.52, "ωB97M-V": -0.49}, {"member": "bare Mo(110)", "r²SCAN+rVV10": -0.53, "rev-vdW-DF2": -0.41, "optB88-vdW": -0.68}, {"member": "bare W(110)", "note": "It binds more strongly beyond a barrier to its entry.", "r²SCAN+rVV10": -0.57, "rev-vdW-DF2": -0.48, "optB88-vdW": -0.73}]}, {"quantity": "the energy of the fastest reaction's top on the full layer, from the reactants, in eV", "methods_and_checks": ["Plane-wave PAW DFT on slabs in the DFT code. Learned potentials proposed the structures, r²SCAN+rVV10 converged them, and any other method is a single point on those. Energies have no zero-point terms. Each member has the fastest of its searched reactions, by transition-state theory at 250 °C and 10 Pa, so the sort can change along the series. A product can fall back until its by-product leaves, or until a further step uses it up, which is assumed to take a second. An H atom that splits off an arriving molecule on a metal is assumed not to return. The layer is one packing in a small periodic cell, on an ideal slab, and a missing molecule repeats in every cell. A real layer has a range of gaps, and boundaries and dirt, and can spread aside to make room. A co-reactant can also change it, as by hydrolysing a silane's remaining ligands. So these numbers don't say whether a real film grows. No barrier in a layer has been checked against a measurement. Forty cases on layers were searched again, from another seed and with twice the effort. In r²SCAN+rVV10, 76 bound states moved by 0.06 eV on average (5% of the binding), and three were lower by 0.2 to 0.9 eV. 126 reactions' tops moved by 0.15 eV (13% of their mean distance from the gas's level): 12 were lower by 0.2 to 1.3 eV, and 14 higher by 0.2 to 1.0. So the fastest rate at 250 °C moved over a hundredfold on 17 of 75 faces. Both searches share their potentials and their rules for sites, and can miss the same path. These are calculated steps on ideal slabs, and no forecast of whether or where a film grows, even where the methods agree. A rule that we built on such steps called 22 of 50 published cases of selective deposition rightly (44%), where always saying “no selectivity” gets 25."], "members": [{"member": "amorphous SiO₂ with 4.1 OH per nm²", "note": "Mo(CO)₆ → Mo(CO)₅* + CO.", "r²SCAN+rVV10": 1.22, "rev-vdW-DF2": 1.39, "optB88-vdW": 1.02, "HSE06-D3(BJ)": 1.18, "ωB97M-V": 1.0}, {"member": "bare Mo(110)", "note": "No attack on the inhibitor was searched, since none of the usual sorts suits it and this precursor. The products of scission of its Mo–CO bond didn't keep their bonds as DFT relaxed them."}, {"member": "bare W(110)", "note": "Mo(CO)₆ → Mo(CO)₆*, between the inhibitors. Its top is a constrained structure, and no saddle. Somewhere on its path inhibitors have moved across the face, with no barrier calculated for that.", "r²SCAN+rVV10": 1.06, "rev-vdW-DF2": 1.43, "optB88-vdW": 1.23}]}, {"quantity": "the whole precursor's adsorption energy on the layer with one molecule missing, in eV", "methods_and_checks": ["Plane-wave PAW DFT on slabs in the DFT code. Learned potentials proposed the structures, r²SCAN+rVV10 converged them, and any other method is a single point on those. Energies have no zero-point terms. Each member has the fastest of its searched reactions, by transition-state theory at 250 °C and 10 Pa, so the sort can change along the series. A product can fall back until its by-product leaves, or until a further step uses it up, which is assumed to take a second. An H atom that splits off an arriving molecule on a metal is assumed not to return. The layer is one packing in a small periodic cell, on an ideal slab, and a missing molecule repeats in every cell. A real layer has a range of gaps, and boundaries and dirt, and can spread aside to make room. A co-reactant can also change it, as by hydrolysing a silane's remaining ligands. So these numbers don't say whether a real film grows. No barrier in a layer has been checked against a measurement. Forty cases on layers were searched again, from another seed and with twice the effort. In r²SCAN+rVV10, 76 bound states moved by 0.06 eV on average (5% of the binding), and three were lower by 0.2 to 0.9 eV. 126 reactions' tops moved by 0.15 eV (13% of their mean distance from the gas's level): 12 were lower by 0.2 to 1.3 eV, and 14 higher by 0.2 to 1.0. So the fastest rate at 250 °C moved over a hundredfold on 17 of 75 faces. Both searches share their potentials and their rules for sites, and can miss the same path. These are calculated steps on ideal slabs, and no forecast of whether or where a film grows, even where the methods agree. A rule that we built on such steps called 22 of 50 published cases of selective deposition rightly (44%), where always saying “no selectivity” gets 25."], "members": [{"member": "amorphous SiO₂ with 4.1 OH per nm²", "r²SCAN+rVV10": -0.59, "rev-vdW-DF2": -0.47, "optB88-vdW": -0.76, "HSE06-D3(BJ)": -0.64, "ωB97M-V": -0.6}, {"member": "bare Mo(110)", "r²SCAN+rVV10": -0.53, "rev-vdW-DF2": -0.38, "optB88-vdW": -0.64}, {"member": "bare W(110)", "r²SCAN+rVV10": -0.6, "rev-vdW-DF2": -0.49, "optB88-vdW": -0.75}]}, {"quantity": "the energy of the fastest reaction's top on the layer with one molecule missing, from the reactants, in eV", "methods_and_checks": ["Plane-wave PAW DFT on slabs in the DFT code. Learned potentials proposed the structures, r²SCAN+rVV10 converged them, and any other method is a single point on those. Energies have no zero-point terms. Each member has the fastest of its searched reactions, by transition-state theory at 250 °C and 10 Pa, so the sort can change along the series. A product can fall back until its by-product leaves, or until a further step uses it up, which is assumed to take a second. An H atom that splits off an arriving molecule on a metal is assumed not to return. The layer is one packing in a small periodic cell, on an ideal slab, and a missing molecule repeats in every cell. A real layer has a range of gaps, and boundaries and dirt, and can spread aside to make room. A co-reactant can also change it, as by hydrolysing a silane's remaining ligands. So these numbers don't say whether a real film grows. No barrier in a layer has been checked against a measurement. Forty cases on layers were searched again, from another seed and with twice the effort. In r²SCAN+rVV10, 76 bound states moved by 0.06 eV on average (5% of the binding), and three were lower by 0.2 to 0.9 eV. 126 reactions' tops moved by 0.15 eV (13% of their mean distance from the gas's level): 12 were lower by 0.2 to 1.3 eV, and 14 higher by 0.2 to 1.0. So the fastest rate at 250 °C moved over a hundredfold on 17 of 75 faces. Both searches share their potentials and their rules for sites, and can miss the same path. These are calculated steps on ideal slabs, and no forecast of whether or where a film grows, even where the methods agree. A rule that we built on such steps called 22 of 50 published cases of selective deposition rightly (44%), where always saying “no selectivity” gets 25."], "members": [{"member": "amorphous SiO₂ with 4.1 OH per nm²", "note": "Mo(CO)₆ → Mo(CO)₅* + CO.", "r²SCAN+rVV10": 0.77, "rev-vdW-DF2": 0.93, "optB88-vdW": 0.55, "HSE06-D3(BJ)": 0.73, "ωB97M-V": 0.69}, {"member": "bare Mo(110)", "note": "Mo(CO)₆ → Mo(CO)₅* + CO*.", "r²SCAN+rVV10": -5.21, "rev-vdW-DF2": -4.59, "optB88-vdW": -4.41}, {"member": "bare W(110)", "note": "Mo(CO)₆ → Mo(CO)₅* + CO*. Its top is a constrained structure, and no saddle.", "r²SCAN+rVV10": -5.67, "rev-vdW-DF2": -4.81, "optB88-vdW": -4.52}]}]}